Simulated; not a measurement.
{"series": "Adsorption of GeCl4 on monoclinic HfO₂(-111)", "what_changes": "how the surface is ended", "about": "These values are gathered from the members' own records, and the series may have further members that aren't given here. A pair of members is compared in the methods that have both. The methods disagree on it if two put it in opposite orders, each by more than any stated margin, and it's otherwise too close to tell if one is within that margin. Signs are counted likewise. A percentage is null where the mean size is within the margin. Agreement between methods doesn't show that they're right.", "quantities": [{"quantity": "adsorption energy, in eV", "methods_and_checks": ["Plane-wave PAW DFT, with one adsorbate in a periodic slab's cell. A learned potential proposed the poses, r²SCAN+rVV10 relaxed the best, and the other functionals took its lowest structure, which they relaxed again on metals and left as it was elsewhere, so another form may be lower in them. Each value is for the lowest structure found in which the adsorbate stays whole, counted from the clean slab and the free adsorbate, and is negative for binding. A member that reacted in every start, or in effect in its lowest structure, is missing. Reactions weren't searched for and no barrier was calculated, so a member with no remark on a lower product may be only metastable too. Members can also differ in their cell, as each one's coverage shows, and unlike surfaces in their slab's thickness and in how fully they're ended."], "members": [{"member": "bare monoclinic HfO₂(-111)", "note": "0.8 per nm²; Cl bonded to the surface's Hf at 2.59 Å; the search also met a lower product of a reaction, at -2.54 eV in r²SCAN+rVV10; its class is unchecked against measurements", "r²SCAN+rVV10": -1.83, "rev-vdW-DF2": -1.44, "RPBE-D3": -1.15, "HSE06-D3": -2.02, "ωB97M-V": -1.91}, {"member": "fluorinated monoclinic HfO₂(-111), with 18.3 F per nm²", "note": "0.8 per nm²; no bond to the surface; counted from a metastable form of the clean slab; its class is unchecked against measurements", "r²SCAN+rVV10": -0.49, "rev-vdW-DF2": -0.36, "RPBE-D3": -0.38, "HSE06-D3": -0.61, "ωB97M-V": -0.53}, {"member": "hydroxylated monoclinic HfO₂(-111), with 2.3 terminal OH and 2.3 bridging OH per nm²", "note": "0.8 per nm²; Cl bonded to the surface's Hf at 2.54 Å, hydrogen-bonded; the search also met a lower product of a reaction, at -2.00 eV in r²SCAN+rVV10; its class is unchecked against measurements", "r²SCAN+rVV10": -1.53, "rev-vdW-DF2": -1.11, "RPBE-D3": -0.83, "HSE06-D3": -1.65, "ωB97M-V": -1.5}], "agreement": {"margin": 0.05, "all methods": {"on_each_member's_sign": {"agree": 3, "disagree": 0}, "on_each_pair's_order": {"agree": 3, "disagree": 0}}, "rev-vdW-DF2 against r²SCAN+rVV10": {"on_each_member's_sign": {"agree": 3, "disagree": 0}, "on_each_pair's_order": {"agree": 3, "disagree": 0}, "mean_difference": 0.313, "mean_absolute_difference_as_percent_of_the_mean_size": 24.4, "mean_absolute_difference_in_changes_between_members_as_percent_of_their_mean_size": 21.6}, "RPBE-D3 against r²SCAN+rVV10": {"on_each_member's_sign": {"agree": 3, "disagree": 0}, "on_each_pair's_order": {"agree": 3, "disagree": 0}, "mean_difference": 0.497, "mean_absolute_difference_as_percent_of_the_mean_size": 38.7, "mean_absolute_difference_in_changes_between_members_as_percent_of_their_mean_size": 44.0}, "HSE06-D3 against r²SCAN+rVV10": {"on_each_member's_sign": {"agree": 3, "disagree": 0}, "on_each_pair's_order": {"agree": 3, "disagree": 0}, "mean_difference": -0.143, "mean_absolute_difference_as_percent_of_the_mean_size": 11.2, "mean_absolute_difference_in_changes_between_members_as_percent_of_their_mean_size": 5.2}, "ωB97M-V against r²SCAN+rVV10": {"on_each_member's_sign": {"agree": 3, "disagree": 0}, "on_each_pair's_order": {"agree": 3, "disagree": 0}, "mean_difference": -0.03, "mean_absolute_difference_as_percent_of_the_mean_size": 3.9, "mean_absolute_difference_in_changes_between_members_as_percent_of_their_mean_size": 8.2}}}]}